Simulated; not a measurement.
{"formula": "ZnNb4Te8", "space_group": "F-43m", "property": "magnetic ground state among collinear orders", "method": {"name": "r²SCAN+rVV10", "program": "dft", "known_error": "On insulators without a U in our tests, it told rightly whether a magnet has a net moment or is an antiferromagnet in 124 of 135, missed measured ordered moments by 0.4 μB on average, and gave an order to 9 of 22 that really have none. Its competing phases and elements may have used any of our builds. Put on one zero, their energies agreed within 0.13 meV per atom in nine of ten, but about one magnetic run in fifty ended in another state."}, "notes": ["The moments are spins alone, and a site's is that within a sphere whose radius is about 0.4 of its atom's shortest bond.", "The values with spin–orbit coupling rest on a further run, with no atom moved and the spins started along c. All the others leave it out."], "caution": "Some of these results are doubtful; see the notes after them.", "values": {"magnetic_order": "ferrimagnetic", "kind_of_order_is_decided_in_this_method": true, "net_moment_μB_per_formula_unit": 0.0, "site_moments_μB": {"Nb": [0.7, -0.24]}, "with_spin_orbit": {"sizes_of_spin_moments_μB": {"Nb": {"from": 0.23, "to": 0.68}}}, "without_it_on_the_same_k_points": {"sizes_of_spin_moments_μB": {"Nb": {"from": 0.24, "to": 0.7}}}, "list_of_orders": [{"order": "parallel spins on Nb", "energy_meV_per_magnetic_atom": -23}, {"order": "spins opposed in 2/3 of the Nb–Nb pairs at 3.21 Å, 2/3 at 4.69 Å and 1/3 at 6.88 Å (0.2 μB on Nb)", "energy_meV_per_magnetic_atom": -13.7}, {"order": "spins opposed in 2/3 of the Nb–Nb pairs at 3.21 Å, 2/3 at 4.69 Å and 2/3 at 6.88 Å (0.2 μB on Nb)", "energy_meV_per_magnetic_atom": -9.7}, {"order": "spins opposed in 2/3 of the Nb–Nb pairs at 3.21 Å, none at 4.69 Å and 2/3 at 6.88 Å (0.2 μB on Nb)", "energy_meV_per_magnetic_atom": -8.3}, {"order": "no moments", "energy_meV_per_magnetic_atom": 0}]}, "structure": {"cell": {"a": 11.188}, "sites": [["Zn", "4a", 0, 0, 0], ["Nb", "16e", 0.3975, 0.3975, 0.3975], ["Te", "16e", 0.1352, 0.1352, 0.1352], ["Te", "16e", 0.6366, 0.6366, 0.6366]], "relaxed_in": "r²SCAN+rVV10", "starting_structure": "a guess, made by putting other elements into another crystal's structure, and relaxing or resizing it with learned potentials"}, "ground_state": {"method": "r²SCAN+rVV10", "program": "dft", "energy_above_hull_meV_per_atom": 20}, "notes_on_the_results": {"notes": ["By their coarse meshes of k-points, the list's energies can be several meV off.", "The sites' moments are cancelled by an opposed spin that is spread over the other atoms and between them.", "This is the lowest state found from seven collinear starts. The list's distances and energies, per magnetic atom, are from rougher runs with fewer k-points, on the structure relaxed from parallel spins. With the two compared states relaxed and with the full k-points, the best other state whose large spins aren't parallel lies 20 meV per magnetic atom higher. The atoms that count as magnetic here are 1/4 of the Nb.", "In its magnetic order, a distortion shifts atoms by up to 0.01 Å, which is averaged out in the structure that is given.", "Calculated moments can open a gap as narrow as this crystal's in one that is really a metal, as r²SCAN's do in TaSe₂, though a real gap may also be wider."]}}